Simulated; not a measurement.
{"property": "nucleation of a metal on a surface: a small cluster, flat against heaped", "metal": "Al", "atoms": 5, "substrate": "monolayer WS₂", "series": ["Al clusters on monolayer WS₂, by the number of atoms", "Clusters of 5 atoms on monolayer WS₂, by the metal", "Clusters of 5 Al atoms, by the substrate"], "slab": "It's one free-standing layer. Its cell has 48 atoms.", "method": "Plane-wave PAW DFT in our DFT code, with a dipole correction, a 2×2 k-mesh and 0.03 eV of Gaussian smearing, from which the energies are extrapolated to none. r²SCAN+rVV10 (cutoff 450 eV) chose the structures. PBEsol (420 eV) and rev-vdW-DF2 (420 eV) relaxed those again wherever they give a value, with no wider search. Each of these has its own lattice constant. In our DFT code each final energy had a search for lower electronic states with collinear spins, which doesn't try every magnetic order. There is no spin–orbit, zero-point or thermal term, and no vibrations were calculated. The free atom is in each method's lowest state, which needn't be the real atom's.", "search": "The learned potentials PET-MAD-S v1.6.0 and PET-OMat-S v1.0.0 (with D3) and a third one relaxed 470 random, grown and altered starts, and any that split or came within 4.3 Å of its periodic image was dropped. r²SCAN+rVV10 at 450 eV on a 1×1 k-mesh shifted off Γ began to relax 21 of their low structures, and went on with 8, of which 3 had the full settings. A potential also chose some of the relaxations' steps, but every structure here ends on DFT's own forces (at most 0.06 eV/Å, or 0.08 in the other relaxed methods).", "definitions": "A cluster is heaped if an atom sits on top of others, or stands over 1.2 Å above one and clearly further from the slab, so an upright one counts. Any other is called flat, and can be tilted, puckered or even three-dimensional. Either may be a saddle. One under which a bond of the slab has parted counts apart, as reacted. Reactions, alloying and defects weren't searched for. But for their difference, the energies are of the lower of flat and heaped, and a positive binding is a gain.", "known_errors": "This method missed our own marks against measurements. In r²SCAN+rVV10, dimers' binding on metals had a median error of 47% (0.09 eV; always guessing the measured median gives 34%), too strong in 6 of 14, with the right sign in 10 of 11 changes over 0.1 eV. Lone atoms' binding, nearly all on metals, had a median error of 26% (0.53 eV; always guessing the measured median gives 15%), too strong in 21 of 26, with the right sign in 48 of 62 changes over 0.1 eV. Whether the flat cluster of six is the lower gave the observed wetting in 50 of 59 pairs, and wrongly said 'wets' in 9 and 'does not wet' in 0, while guessing that metals alone are wetted gets 50. No nitride, silica or passivated face was among these. A search of twice the effort from another seed, on 25 random pairs of this sort, ended over 0.1 eV lower for 8 of 129 structures and as much higher for 1 (by at most 1.2 eV, or 11% of that one's binding against free atoms). It found 6 forms that the first hadn't, and missed 3. With a denser mesh (and a metal one layer thicker) or a wider sheet, the binding per atom of 12 clusters of four against free atoms moved by at most 0.09 eV (2%). Heaped less flat moved by at most 0.11 eV (10% of its mean size), but for one case whose new search missed the lowest heap, by 2.0 eV.", "doubts": ["Some of these results are doubtful; see the notes after them."], "energies_eV": {"heaped less flat, for the whole cluster (positive if flat is lower)": {"r²SCAN+rVV10": 0.01, "PBEsol": -0.21, "rev-vdW-DF2": -0.02}, "binding per atom, against lone adatoms": {"r²SCAN+rVV10": 1.03, "PBEsol": 0.95, "rev-vdW-DF2": 0.82}, "binding of the last atom, against a lone adatom": {"r²SCAN+rVV10": 1.33, "PBEsol": 1.22, "rev-vdW-DF2": 0.94}, "energy per atom over the bulk metal": {"r²SCAN+rVV10": 1.61, "PBEsol": 1.54, "rev-vdW-DF2": 1.35}, "binding per atom, against free atoms": {"r²SCAN+rVV10": 2.13, "PBEsol": 2.27, "rev-vdW-DF2": 2.0}, "binding against two clusters, of 3 and 2 atoms": {"r²SCAN+rVV10": 2.38, "PBEsol": 2.52, "rev-vdW-DF2": 2.07}}, "agreement_on_the_sign": {"heaped less flat, for the whole cluster (positive if flat is lower)": "too close to tell, as a value is within 0.05 eV of zero", "binding per atom, against lone adatoms": "all 3 methods agree"}, "structures_in_r²SCAN+rVV10": {"surface_cell_ang": [[12.68, 0.0], [6.34, 10.98]], "flat": {"shape": "planar", "raised_atoms": 0, "distances_between_neighbours_ang": [2.6, 2.6, 2.62, 2.68, 2.7, 2.71, 2.79], "each_atom's_nearest_in_the_slab_ang": ["S 2.50", "S 2.52", "S 2.66", "S 2.41", "S 2.70"], "heights_over_the_clean_slab's_highest_atom_but_H_ang": [2.48, 2.5, 2.59, 2.36, 2.68], "largest_move_of_a_slab_atom_but_H_ang": 0.05, "bader_charge_e": 1.41, "atoms'_Hirshfeld_moments_muB": [0.0, 0.0, 0.4, 0.1, -0.1], "moment_of_the_cell_muB": 1.0, "highest_filled_and_lowest_empty_level_on_the_mesh_from_the_vacuum_eV": [-4.29, -4.09], "binding_within_the_cluster_lifted_off_and_frozen_eV": 9.09, "binding_of_that_frozen_cluster_to_the_slab_eV": 1.55, "distance_to_its_periodic_image_ang": 7.4, "atoms_from_its_middle_ang": ["Al 1.81 0.42 -0.04", "Al 0.57 -1.86 -0.02", "Al -2.02 -1.85 0.07", "Al -0.90 0.51 -0.16", "Al 0.54 2.78 0.16"], "nearest_slab_atoms_ang": ["S -1.04 0.51 -2.57", "S 2.12 0.49 -2.52", "S 0.55 -2.22 -2.52", "S -2.59 -2.23 -2.50", "S 0.55 3.21 -2.51"]}, "heaped": {"shape": "three-dimensional", "raised_atoms": 1, "distances_between_neighbours_ang": [2.52, 2.57, 2.65, 2.68, 2.71, 2.8, 2.83, 2.93], "each_atom's_nearest_in_the_slab_ang": ["S 2.43", "S 2.61", "S 3.09, S 3.38, S 3.45", "S 2.54", "S 4.58"], "heights_over_the_clean_slab's_highest_atom_but_H_ang": [2.39, 2.54, 2.73, 2.44, 4.27], "largest_move_of_a_slab_atom_but_H_ang": 0.05, "bader_charge_e": 1.12, "atoms'_Hirshfeld_moments_muB": [0.0, 0.1, 0.0, 0.2, 0.1], "moment_of_the_cell_muB": 1.0, "highest_filled_and_lowest_empty_level_on_the_mesh_from_the_vacuum_eV": [-4.29, -4.02], "binding_within_the_cluster_lifted_off_and_frozen_eV": 9.07, "binding_of_that_frozen_cluster_to_the_slab_eV": 1.56, "distance_to_its_periodic_image_ang": 8.7, "atoms_from_its_middle_ang": ["Al -0.21 -1.88 -0.49", "Al -1.99 0.16 -0.33", "Al -0.03 1.93 -0.14", "Al 2.01 0.04 -0.43", "Al 0.22 -0.25 1.39"], "nearest_slab_atoms_ang": ["S 0.04 -2.08 -2.90", "S 1.62 0.63 -2.88", "S -1.55 0.63 -2.86", "S 0.04 3.37 -2.88"]}}, "lone_adatom": {"binding_against_the_free_atom_eV": {"r²SCAN+rVV10": 1.1, "PBEsol": 1.32, "rev-vdW-DF2": 1.18}, "in_r²SCAN+rVV10": {"each_atom's_nearest_in_the_slab_ang": ["S 2.53, S 2.54, S 2.87"], "heights_over_the_clean_slab's_highest_atom_but_H_ang": [1.9], "largest_move_of_a_slab_atom_but_H_ang": 0.04, "bader_charge_e": 0.85, "atoms'_Hirshfeld_moments_muB": [0.2], "moment_of_the_cell_muB": 1.0, "highest_filled_and_lowest_empty_level_on_the_mesh_from_the_vacuum_eV": [-3.78, -3.61]}}, "free_atom's_unpaired_electrons": {"r²SCAN+rVV10": 1.0, "PBEsol": 1.0, "rev-vdW-DF2": 1.0, "HSE06+D3(BJ)": 1.0, "r²SCAN+rVV10 in VASP": 1.0}, "bulk_metal_cohesive_energy_eV": {"r²SCAN+rVV10": 3.74, "PBEsol": 3.81, "rev-vdW-DF2": 3.35}, "clean_slab_in_r²SCAN+rVV10": {"band_edges_from_the_vacuum_on_a_3x3_mesh_through_Gamma_eV": [-5.95, -3.98]}, "other_runs": "Those of the lone adatom, the clean slab and the other references are in this pair's record of two atoms, and each smaller cluster's in its own.", "notes_on_the_results": {"doubts": ["With 5 Al a learned potential gave a lower structure that came too near its periodic image, such as an endless chain, so a larger cell may hold a lower and longer shape.", "The program questioned the state or energy of the lone adatom in HSE06+D3(BJ) (dispersion_reference_change, unconfirmed_state)."]}, "run_times": ["relaxations with a learned potential, and not DFT, 5 runs (53 atoms): 1 to 10 s each on one shared H100.", "search for a cluster's structures on the learned potential PET-MAD-S v1.6.0 (53 atoms): 192 s on 8 vCPUs (Intel Xeon).", "search for a cluster's structures on the learned potential PET-OMat-S v1.0.0 (53 atoms): 182 s on 8 vCPUs (Intel Xeon).", "r²SCAN+rVV10 points of a first look at a cluster, in our DFT code, 8 runs (53 atoms): 68 to 487 s each on 8 vCPUs (AMD EPYC, Intel Xeon).", "r²SCAN+rVV10 points of a first look at a cluster (first steps chosen on PET-MAD-S v1.6.0, corrected to them), in our DFT code, 8 runs (53 atoms): 92 to 451 s each on 8 vCPUs (AMD EPYC, Intel Xeon).", "r²SCAN+rVV10 points of a first look at a cluster (first steps chosen on PET-OMat-S v1.0.0, corrected to them), in our DFT code, 5 runs (53 atoms): 99 to 399 s each on 8 vCPUs (AMD EPYC, Intel Xeon).", "r²SCAN+rVV10 points that relax a cluster (first steps chosen on PET-MAD-S v1.6.0, corrected to them), in our DFT code, 2 runs (53 atoms): 246 to 248 s each on 8 vCPUs (Intel Xeon).", "r²SCAN+rVV10 points that relax a cluster (first steps chosen on PET-OMat-S v1.0.0, corrected to them), in our DFT code, 2 runs (53 atoms): 197 to 342 s each on 8 vCPUs (AMD EPYC, Intel Xeon).", "r²SCAN+rVV10 points that relax a cluster, in our DFT code, 4 runs (53 atoms): 114 to 453 s each on 8 vCPUs (AMD EPYC, Intel Xeon).", "r²SCAN+rVV10 points that relax a cluster, with the search for lower states (first steps chosen on PET-OMat-S v1.0.0, corrected to them), in our DFT code (53 atoms): 171 s on 16 vCPUs (AMD EPYC).", "r²SCAN+rVV10 points that relax a cluster, with the search for lower states, in our DFT code, 2 runs (53 atoms): 386 to 660 s each on 16 vCPUs (AMD EPYC, Intel Xeon).", "PBEsol points that relax a cluster, with the search for lower states (first steps chosen on PET-OMat-S v1.0.0, corrected to them), in our DFT code (53 atoms): 112 s on 16 vCPUs (AMD EPYC).", "rev-vdW-DF2 points that relax a cluster, with the search for lower states (first steps chosen on PET-OMat-S v1.0.0, corrected to them), in our DFT code (53 atoms): 338 s on 16 vCPUs (Intel Xeon).", "r²SCAN+rVV10 single points of a cluster lifted off its slab, with the search for lower states, in our DFT code, 2 runs (5 atoms): 130 to 173 s each on 8 vCPUs (AMD EPYC 9755).", "PBEsol points that relax a cluster, with the search for lower states, in our DFT code (53 atoms): 217 s on 16 vCPUs (AMD EPYC).", "rev-vdW-DF2 points that relax a cluster, with the search for lower states, in our DFT code (53 atoms): 598 s on 16 vCPUs (AMD EPYC 9755)."]}